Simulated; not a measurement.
{"material": "Fd-3m LaRu₂(111) on F-43m InSb(111)A", "family": "metals on semiconductors and insulators", "design": {"substrate": "InSb", "film": "LaRu2", "fit": 1}, "method": "One abrupt interface between two stoichiometric slabs in vacuum, at 0 K, with the film strained to the substrate. Indices are on the axes of each space group's standard setting. Each crystal was relaxed beforehand in r²SCAN+rVV10 in VASP. The learned potential PET-MAD ranked its faces and endings, and with D3 chose the arrangement, and but for magnetic metals and some other magnets set the film's thinning and inner displacements and each slab's far face, which DFT holds as they are. r²SCAN+rVV10 in our DFT code (PAW, 480 eV, dipole correction) relaxed up to 6 Å on each side of the interface, and the same atoms of each slab alone, for up to three pairs of endings. The values are those of the pair whose joined cell has the lowest energy in that DFT, once their unlike far faces are allowed for. The joined cells have the same atoms, and what one far face costs more than another is taken from single points of the same method, on slabs as wide as one repeat of the ending, which have those far faces, as the potential relaxed them, under the same top. A pair whose interface has other shares of the elements can't be compared in that way. It is placed by its work of separation less the cost of its two cuts, which is the potential's with the bare slabs' gain in DFT taken off, against a pair that differs from it in nothing else, and where two do, against the one that puts it further forward. Band edges are those of the unstrained bulk crystals in HSE06, plus any spin–orbit shift, lined up by the atoms' potentials in each slab's middle, and followed to the interface along any field there. The spin–orbit shifts of InSb are HSE06's own, on that build. They're how far the whole zone's edges move, against the mean potential, when the coupling is turned on.", "check_against_measurements": {"summary": "The barriers were compared with published measurements on 249 pairs, whatever face was measured and with a pair's two barriers related by its measured gap, and were 0.45 eV off for electrons and 0.53 for holes (root mean square), with the largest misses on wide gaps. Their differences between two substrates under one metal beat predicting none, though for electrons only narrowly without the gaps of over 5 eV, but those between two metals on one substrate didn't: they were 0.44 eV off against 0.38, though 70% of those measured at 0.2 eV or more had the right sign. The works were compared with those of 62 pairs, mostly from liquid drops on ceramics or glass and then raised by 28% (the median by which the solid metals' calculated surface energies exceed their liquids' measured surface tensions), and were 0.76 J/m² too high on average, most of all on nitrides, SiC and diamond, and their differences were worse than predicting none (1.04 against 0.54 J/m²). The dipole is unchecked. Where two metals' barriers were calculated to differ by 0.65 eV or more, the measured difference was typically a third of that, so a ranking of metals is the calculation's, and may not hold in real contacts. The 25 electron barriers that were calculated at 0.6 eV or less, with 1.5 eV or more for holes, were 0.5 eV too low on average. About a fifth of the library was added after this comparison: most of its magnets, ordered alloys and semimetals, every crystal of over 24 atoms, and those with Pr, Nd or a noble gas. Eleven electron barriers with those metals, seven of them Cr's, were then 0.77 eV off, or 0.43 without Cr on BN, which was 2.2 eV too low. Three more were stopped unfinished.", "properties": {"electron barrier": {"bar": "missed, with an error in a change of substrate of 0.63 eV, against a bar of 0.40 and 1.31 for predicting no change", "least_change_taken_as_resolved": "0.65 eV"}, "hole barrier": {"bar": "missed, with an error in a change of substrate of 0.80 eV, against a bar of 0.40 and 1.71 for predicting no change", "least_change_taken_as_resolved": "0.8 eV"}}, "failed": {"a barrier's change between two metals on one substrate": "an error of 0.44 eV, against a bar of 0.40 and 0.38 for predicting no change", "work of separation": "an error in a change of 1.04 J/m², against a bar of 0.45 and 0.54 for predicting no change"}}, "known_limit": "Against measurements of liquid metals on crystals with a gap, this method's works of separation did worse than predicting no change. They are those of ideal, clean faces, and can be many times the measured ones, above all on diamond, SiC and nitrides. Our DFT code often warns that a k-mesh, which is shifted off Γ, lacks the crystal's symmetry. For 107 bulk crystals with that warning, the HSE06 gaps were within 0.1 eV of VASP's. Its effect on the slabs is untested.", "warnings": ["Nothing tests how far the two crystals would react in time, or whether this interface could be grown. Other faces, endings or oxygen contents can give very different values."], "caution": "Some of these results are doubtful; see the notes after them.", "substrate": {"formula": "InSb", "space_group": "F-43m", "lattice_lengths_A": [6.528, 6.528, 6.528], "face": "(111)A", "cells_in_the_ending": 4, "outer_planes_before_relaxing": "In₃, Sb₄ at 0.9 Å", "on_the_relaxed_bare_face": "each element's outermost atom lies at a depth of 0.0 Å for In and 0.0 Å for Sb", "hse06_gap_eV": 0.06, "r2scan_rvv10_gap_without_spin_orbit_coupling_eV": 0.09, "spin_orbit_coupling_included": true, "bare_ionisation_energy_eV": null, "bare_electron_affinity_eV": null}, "film": {"formula": "LaRu2", "space_group": "Fd-3m", "lattice_lengths_A": [7.657, 7.657, 7.657], "face": "(111)", "cells_in_the_ending": 1, "outer_planes_before_relaxing": "Ru, La at 0.6 Å, Ru₃ at 2.2 Å", "on_the_relaxed_bare_face": "each element's outermost atom lies at a depth of 0.0 Å for Ru and 0.0 Å for La", "note": "The lattice lengths are the unstrained crystal's, and the bare levels the strained film's.", "bare_work_function_eV": 2.78}, "fit": "3 cells of LaRu₂(111) on 4 of InSb(111)A, with [11-2] along [10-1], in 73.8 Å² and 102 atoms; the film is strained by −1.6% and −1.6% in the plane and +3.0% along its normal", "values": {"electron_barrier_eV": null, "hole_barrier_eV": null, "work_of_separation_J_per_m2": 2.05, "shortest_distance_across_A": 2.56, "interface_dipole_eV": null}, "standard_errors": {"electron_barrier_eV": null, "hole_barrier_eV": null, "interface_dipole_eV": null}, "definitions": {"electron_barrier_eV": "The substrate's conduction edge less the Fermi level.", "hole_barrier_eV": "The Fermi level less the substrate's valence edge.", "work_of_separation_J_per_m2": "The energy to part the interface into two relaxed slabs, with the film still strained.", "shortest_distance_across_A": "The shortest distance between an atom of the substrate and one of the film.", "interface_dipole_eV": "How far joining raises the film's levels against the substrate's, from where a common vacuum level puts them.", "standard_errors": "Rough allowances for tied endings, a field in a slab, charge in r²SCAN's bands or a semimetal's gap on the k-mesh. They aren't statistical, and leave out the method's own error."}, "search": ["the learned potential PET-MAD, with D3's dispersion, relaxed 64 placings of 4 pairs of endings, and has a work of separation of 2.23 J/m² for this one", "InSb(111)A is made neutral by a partly filled outer plane, and ends, before relaxing and in 4 cells of its face, in In₃, Sb₄ at 0.9 Å", "LaRu₂ ends, before relaxing and in one cell of its face, in Ru, La at 0.6 Å, Ru₃ at 2.2 Å"], "other_endings": null, "bonding": "shortest distance across 2.56 Å (Ru–Sb, the film's atom first); contacts within 1.17 times their covalent radii and 0.7 Å of both atoms' shortest: Ru–Sb 5.4 per nm² at 2.56–3.08 Å, Ru–In 20.3 per nm² at 2.72–3.07 Å, La–Sb 1.4 per nm² at 3.08 Å, La–In 12.2 per nm² at 3.15–3.30 Å", "structure": {"cell_A": [[9.231, 0.0, 0.0], [-4.616, 7.995, 0.0], [0.0, 0.0, 50.4]], "symbols": "In Sb Sb Sb Sb In In In In Sb Sb Sb Sb In In In In Sb Sb Sb Sb In In In In Sb Sb Sb Sb In In In In Sb Sb Sb Sb In In In In Sb Sb Sb Sb In In In La Ru Ru Ru La Ru La Ru Ru Ru La Ru La Ru Ru Ru La Ru La Ru Ru Ru La Ru La Ru Ru Ru La Ru La Ru Ru Ru La Ru La Ru Ru Ru La Ru La Ru Ru Ru La Ru La Ru Ru Ru La Ru", "substrate_atoms": 48, "positions_from_the_learned_potential_A": [[9.19, 0.01, 7.05], [4.62, 7.98, 9.99], [-2.29, 3.99, 9.58], [0.0, 7.96, 9.59], [2.29, 4.0, 9.59], [2.42, 1.38, 10.65], [-0.0, 5.32, 10.63], [6.81, 1.38, 10.65], [4.62, 5.19, 10.64], [2.31, 1.33, 13.5], [0.0, 5.33, 13.5], [6.92, 1.33, 13.5], [4.62, 5.33, 13.5], [4.62, 2.66, 14.44], [2.31, 6.66, 14.44], [0.0, 2.66, 14.44], [-2.31, 6.66, 14.44], [4.62, 2.66, 17.27], [2.31, 6.66, 17.27], [0.0, 2.66, 17.27], [-2.31, 6.66, 17.27], [-2.31, 4.0, 18.21], [-4.62, 7.99, 18.21], [2.31, 4.0, 18.21], [0.0, 7.99, 18.21], [-2.31, 4.0, 21.04], [-4.62, 7.99, 21.04], [2.31, 4.0, 21.04], [0.0, 7.99, 21.04], [-0.0, 5.33, 21.98], [2.31, 1.33, 21.98], [4.62, 5.33, 21.98], [6.92, 1.33, 21.98], [-0.01, 5.33, 24.79], [2.28, 1.38, 24.81], [4.67, 5.3, 24.84], [6.89, 1.29, 24.82], [2.32, 6.61, 25.7], [4.61, 2.64, 25.79], [-2.28, 6.72, 25.71], [-0.06, 2.67, 25.7], [2.57, 6.44, 28.49], [4.55, 2.48, 28.68], [-2.15, 7.13, 28.46], [-0.41, 2.83, 28.48], [5.9, 5.09, 30.02], [6.06, 0.4, 30.19], [1.88, 2.89, 30.11], [6.25, 0.13, 43.35], [-0.74, 6.83, 41.81], [1.56, 5.46, 41.8], [3.89, 1.44, 41.81], [6.21, 0.12, 40.04], [0.04, 5.45, 39.57], [3.14, 0.13, 38.93], [0.79, 4.19, 37.27], [-1.57, 5.47, 37.22], [0.81, 6.8, 37.24], [3.04, 0.05, 35.49], [6.1, 0.26, 35.01], [-0.02, 5.48, 34.24], [2.1, 1.47, 32.72], [0.07, 7.96, 32.73], [-2.25, 6.91, 32.42], [-0.06, 5.51, 30.47], [3.3, 0.51, 30.51], [1.63, 2.79, 43.35], [-0.74, 1.5, 41.81], [1.56, 0.13, 41.8], [-0.73, 4.11, 41.81], [1.59, 2.79, 40.04], [0.04, 0.12, 39.57], [-1.48, 2.79, 38.93], [-3.82, 6.85, 37.27], [7.67, 0.14, 37.22], [0.81, 1.47, 37.24], [-1.38, 2.82, 35.49], [1.65, 2.83, 35.0], [0.03, 0.15, 34.23], [-2.22, 4.37, 32.71], [-0.07, 2.81, 32.45], [7.04, 1.31, 32.79], [0.08, 0.16, 30.48], [7.43, 2.8, 30.66], [-2.98, 5.46, 43.35], [3.87, 4.17, 41.81], [6.17, 2.79, 41.8], [3.89, 6.77, 41.81], [-3.02, 5.45, 40.04], [4.65, 2.79, 39.57], [3.14, 5.46, 38.93], [5.41, 1.52, 37.27], [3.05, 2.81, 37.22], [5.43, 4.14, 37.24], [3.04, 5.6, 35.48], [6.09, 5.39, 35.01], [4.64, 2.82, 34.71], [2.31, 6.79, 32.51], [4.78, 5.68, 32.72], [2.06, 4.14, 32.77], [4.6, 2.82, 31.75], [3.17, 5.32, 30.74]], "relaxed_positions_A": [[9.19, 0.01, 7.05], [4.62, 7.98, 9.99], [-2.29, 3.99, 9.58], [0.0, 7.96, 9.59], [2.29, 4.0, 9.59], [2.42, 1.38, 10.65], [-0.0, 5.32, 10.63], [6.81, 1.38, 10.65], [4.62, 5.19, 10.64], [2.31, 1.33, 13.5], [0.0, 5.33, 13.5], [6.92, 1.33, 13.5], [4.62, 5.33, 13.5], [4.62, 2.66, 14.44], [2.31, 6.66, 14.44], [0.0, 2.66, 14.44], [-2.31, 6.66, 14.44], [4.62, 2.66, 17.27], [2.31, 6.66, 17.27], [0.0, 2.66, 17.27], [-2.31, 6.66, 17.27], [-2.31, 4.0, 18.21], [-4.62, 7.99, 18.21], [2.31, 4.0, 18.21], [0.0, 7.99, 18.21], [-2.31, 4.0, 21.04], [-4.62, 7.99, 21.04], [2.31, 4.0, 21.04], [0.0, 7.99, 21.04], [0.0, 5.33, 21.98], [2.31, 1.33, 21.98], [4.62, 5.33, 21.98], [6.92, 1.33, 21.98], [0.02, 5.31, 24.8], [2.32, 1.39, 24.82], [4.69, 5.33, 24.83], [6.87, 1.3, 24.82], [2.34, 6.62, 25.7], [4.62, 2.69, 25.85], [-2.24, 6.71, 25.73], [-0.05, 2.63, 25.72], [2.5, 6.42, 28.5], [4.55, 2.68, 28.74], [-2.16, 7.14, 28.52], [-0.43, 2.8, 28.5], [5.96, 5.13, 30.15], [6.0, 0.4, 30.18], [1.85, 2.8, 30.18], [6.21, 0.06, 43.35], [-0.78, 6.77, 41.82], [1.52, 5.4, 41.8], [3.85, 1.38, 41.81], [6.17, 0.06, 40.05], [0.0, 5.39, 39.57], [3.1, 0.06, 38.94], [0.76, 4.12, 37.28], [-1.6, 5.41, 37.22], [0.78, 6.74, 37.24], [3.01, -0.01, 35.57], [6.03, 0.16, 34.89], [-0.04, 5.38, 34.32], [2.07, 1.37, 32.72], [0.05, 7.85, 32.7], [-2.29, 6.87, 32.48], [-0.04, 5.45, 30.56], [3.29, 0.51, 30.53], [1.59, 2.73, 43.35], [-0.78, 1.44, 41.82], [1.52, 0.07, 41.8], [-0.77, 4.05, 41.81], [1.55, 2.73, 40.05], [0.0, 0.06, 39.57], [-1.51, 2.73, 38.94], [-3.86, 6.79, 37.28], [7.63, 0.08, 37.22], [0.78, 1.41, 37.24], [-1.44, 2.75, 35.59], [1.63, 2.72, 34.88], [-0.06, 0.09, 34.32], [-2.18, 4.24, 32.77], [-0.11, 2.73, 32.42], [7.06, 1.3, 32.79], [-0.01, 0.1, 30.56], [7.28, 2.77, 30.57], [-3.02, 5.39, 43.35], [3.84, 4.1, 41.82], [6.13, 2.73, 41.8], [3.85, 6.71, 41.81], [-3.06, 5.39, 40.05], [4.62, 2.73, 39.57], [3.1, 5.39, 38.94], [5.37, 1.46, 37.28], [3.01, 2.74, 37.22], [5.39, 4.07, 37.24], [3.01, 5.51, 35.58], [6.06, 5.33, 34.91], [4.6, 2.74, 34.74], [2.3, 6.66, 32.43], [4.67, 5.66, 32.74], [2.08, 4.17, 32.78], [4.61, 2.81, 31.81], [3.25, 5.1, 30.57]], "largest_force_eV_per_A": 0.07}, "notes_on_the_results": {"warnings": ["Alone, the slab of InSb carries a field.", "Alone, the slab of InSb has states deep in its gap, as a face that isn't fully reconstructed does. Its bare levels, the dipole and the work may therefore be far from a real surface's, and so may the line-up where the crystals hardly bond.", "Spin–orbit coupling may close or invert InSb's gap, so its edges may be out by a few tenths of an eV.", "The Fermi level has reached r²SCAN's own conduction band, whose carriers hold it back, so the barriers are less sure. The edges are read just behind the relaxed atoms.", "The joined cell has rearranged, moving an atom of In in InSb by 1.6 Å, and another search could end elsewhere.", "The pairs of endings don't all have the same shares of the elements at their interfaces. Between those that differ, the true order depends on the elements' chemical potentials, which the ranking leaves out.", "The comparison with measurements ranked the pairs of endings by their works of separation less the learned potential's costs of cutting their faces, and wasn't repeated with this ranking.", "The comparison with measurements had no search of the whole zone, and took every spin–orbit shift from r²SCAN, so it doesn't test how the edges of InSb are found here."], "why_null": "Values of other_endings, bare_ionisation_energy_eV, bare_electron_affinity_eV, interface_dipole_eV, electron_barrier_eV and hole_barrier_eV that aren't known to be sound are left out."}, "run_times": ["structure search with the learned potential PET-MAD and D3 (102 atoms): 314 s on 16 vCPUs (AMD EPYC).", "r²SCAN+rVV10 potentials and edges of a bulk crystal in our DFT code (2 atoms): 5 s on 16 vCPUs (AMD EPYC).", "HSE06 band edges of a bulk crystal in our DFT code (2 atoms): 6 s on 16 vCPUs (AMD EPYC).", "r²SCAN+rVV10 relaxation of a slab in our DFT code, 5 runs (48 to 102 atoms): 70 to 709 s each on 16 vCPUs (AMD EPYC, Intel Xeon).", "r²SCAN+rVV10 single point of a slab in our DFT code, 5 runs (48 to 102 atoms): 55 to 307 s each on 16 vCPUs (AMD EPYC).", "r²SCAN+rVV10 relaxation of a slab in our DFT code, 2 runs (54 atoms): 311 to 463 s each on 16 vCPUs (AMD EPYC, Intel Xeon).", "r²SCAN+rVV10 single point of a slab in our DFT code, 2 runs (54 atoms): 143 to 304 s each on 16 vCPUs (AMD EPYC).", "r²SCAN+rVV10 single points of two or three slabs that differ in their far faces, for the ranking, in our DFT code (48 to 56 atoms): 292 s on 16 vCPUs (Intel Xeon).", "HSE06 band edges of InSb, at listed points and over the zone, in our DFT code (2 atoms): 8 s on 16 vCPUs (AMD EPYC).", "HSE06 band edges of InSb over the zone, without and with spin–orbit coupling, each started from r²SCAN, in our DFT code (2 atoms): 74 s on 16 vCPUs (Intel Xeon)."]}